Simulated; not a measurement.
{"formula": "RaBrF", "space_group": "P4/nmm", "property": "effective masses", "method": {"name": "r²SCAN+rVV10 without spin–orbit coupling or phonons, as the bare bands' conductivity masses, averaged over each edge's carriers at 300 K", "program": "The DFT code and BoltzTraP2 26.3.1", "known_error": "In our tests against HSE06 with spin–orbit coupling, r²SCAN's mean masses were 8% off for the electrons of 12 semiconductors and 13% off for the holes of nine, which were mostly too light."}, "notes": ["A carrier's mass is the harmonic mean over directions.", "The distance to the next band is the least at one k-point, among the states within 0.1 eV of the edge.", "Spin–orbit coupling on its heavy atoms can change the masses markedly.", "The remaining notes are on the crystal's structure and ground state.", "Nearly all the compounds of Ra from which the hull is built are copies of like elements' compounds, so a missing competing phase is likelier than usual.", "The gap of a halide in r²SCAN+rVV10 is typically 25 to 35% too narrow, by our tests.", "With spin–orbit coupling a gap in r²SCAN+rVV10 is usually too narrow, so it needn't be nearer the real one than the gap without."], "values": {"electron_mass_mₑ": 0.46, "electron_masses_by_direction_mₑ": {"in the ab plane": 0.39, "along c": 0.7}, "electron_density_of_states_mass_mₑ": 0.6, "effective_density_of_conduction_states_at_300_K_per_cm3": 1.2e+19, "conduction_bottom_at": "Γ", "distance_to_the_next_conduction_band_eV": 0.02, "hole_mass_mₑ": 3.0, "hole_masses_by_direction_mₑ": {"in the ab plane": 2.6, "along c": 4.4}, "hole_density_of_states_mass_mₑ": 6.1, "effective_density_of_valence_states_at_300_K_per_cm3": 3.8e+20, "valence_top_at": "Γ", "distance_to_the_next_valence_band_eV": 0.0}, "structure": {"origin_choice": 2, "cell": {"a": 4.645, "c": 7.5}, "sites": [["Ra", "2c", 0.25, 0.25, 0.1925], ["Br", "2c", 0.25, 0.25, 0.6537], ["F", "2a", 0.75, 0.25, 0]], "relaxed_in": "r²SCAN+rVV10", "starting_structure": "a guess, made by putting other elements into another crystal's structure, with its cell estimated from like compounds, by learned potentials and a fit to DFT's volumes"}, "ground_state": {"method": "r²SCAN+rVV10", "program": "dft", "energy_above_hull_meV_per_atom": 0, "magnetic_order": "none"}, "notes_on_the_results": {"notes": ["Three bands meet at the valence top, to within 5 meV."]}, "run_times": {"this_property": ["r²SCAN+rVV10 single point with band energies, 2 runs (6 atoms, 75 k-points): 17 s (bands at 26 k-points) and 28 s (bands at 50 k-points) on 4 vCPUs (Intel Xeon).", "r²SCAN+rVV10 single point with band energies, 4 runs (6 atoms, 75 k-points): from 10 s (bands at 224 k-points) to 16 s (bands at 320 k-points) on 16 vCPUs (Intel Xeon), summing to 53 s.", "BoltzTraP2, band interpolation and Boltzmann transport (6 atoms, 6 bands, 529 irreducible k-points): 21 s on 4 vCPUs (Intel Xeon).", "Together these used 19 vCPU-minutes."]}}